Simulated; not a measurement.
{"formula": "Hf3S4", "space_group": "Cmmm", "property": "Bader charges", "method": {"name": "r²SCAN, with Bader's analysis of the density", "program": "our DFT code", "known_error": "In our tests on over 100 crystals, our DFT code's and VASP's mean charges of an element differed by 0.01 e in the median, and by about 0.3 e at most, in perchlorates, where our DFT code's match a calculation with all the electrons."}, "notes": ["Sites are numbered by element in the order of the structure's list, and are given only where an element's atoms differ by 0.05 e or more.", "A Bader charge is not an oxidation state: in a salt it's usually smaller, and in an alloy it also counts how the atoms share the space.", "Our own script averages the atoms' charges, and gives any maximum of the density on a bond between two like atoms of a non-metal or metalloid to those atoms.", "Electrons between the atoms, as in an electride, count as an atom's unless the density has a maximum there.", "The values leave out spin–orbit coupling."], "structure": {"cell": {"a": 7.283, "b": 10.06, "c": 3.613}, "sites": [["Hf", "2a", 0, 0, 0], ["Hf", "4f", 0.25, 0.25, 0.5], ["S", "4h", 0.2529, 0, 0.5], ["S", "4i", 0, 0.2605, 0]], "relaxed_in": "r²SCAN", "starting_structure": "a guess, made by putting other elements into another crystal's structure, and relaxing or resizing it with learned potentials"}, "values": {"mean_charges_e": {"Hf": 1.89, "S": -1.42}, "charges_of_unlike_sites_e": {"S1": -1.35, "S2": -1.49}, "mean_basin_volumes_Å3": {"Hf": 13.0, "S": 23.3}}, "ground_state": {"method": "r²SCAN", "program": "our DFT code", "energy_above_hull_meV_per_atom": 99, "magnetic_order": "none"}, "run_times": {"this_property": ["Our DFT code, r²SCAN single point with Bader charges (7 atoms, 704 k-points): 26 s on 4 vCPUs (AMD EPYC)."]}}